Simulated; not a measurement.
{"series": "Wet etching by HO₂⁻, as an oxidant, with 3 further water molecules: Si–H, with OH or F on the centre", "what_changes": "the number of F groups on the centre", "about": "These values are gathered from the members' own records, and the series may have further members that aren't given here. A pair of members is compared in the methods that have both. The methods disagree on it if two put it in opposite orders, each by more than any stated margin, and it's otherwise too close to tell if one is within that margin. Signs are counted likewise. A percentage is null where the mean size is within the margin. Agreement between methods doesn't show that they're right.", "quantities": [{"quantity": "the free-energy barrier at 25 °C, in kJ/mol, as the largest rise from the separate reactants, their complex or an intermediate", "methods_and_checks": ["Each cluster is a free molecule, whose name gives the bond that breaks after a dash, or as atoms 1 and 2 of its SMILES, and one step's rate isn't a film's etch rate. The functionals' values are def2-TZVPD single points by PySCF 2.15.1, in SMD water unless another continuum is named, on B3LYP-D4's structures, which a learned potential proposed, and with B3LYP-D4's vibrations. Any CCSD(T) is Psi4 1.11's DLPNO, with MP2's correction to the basis limit and ωB97M-V's solvation. The separate reactants are the cluster alone, and the etchant with its waters, each at 1 mol/L but for water, which is pure. Every method's barrier is along the path whose top is the lowest found by ωB97M-V, though it may start from a minimum beside that path, and every method's highest free energy is on that same path, which needn't be the lowest by the other methods. These calculations missed their check against measurements. ωB97M-V's barriers are 13 kJ/mol (17%) off on average for molecules in water, and order 49 of 53 clearly different pairs rightly, but its differences are about as far off as the measured ones are large. Against films' etch rates it's 27 kJ/mol (30%) off for Si, Ge and their compounds, and 44 (54%) too low for metals' oxides. It orders only 24 of 35 clear pairs of films rightly, and wrongly makes nitride faster than silica in dilute HF, and Ge slower than Si in H₂O₂.", "In our oxidations by peroxides, ωB97M-V is on average 14 kJ/mol (about 12% of the barrier) above CCSD(T) at 100 highest saddles whose O–O is over 1.7 Å, by up to 49, but on average level with it at 292 shorter ones. So a barrier with a long O–O is probably too high, and its choice between two mechanisms with unlike O–O lengths is unreliable.", "The products' complex is the lowest oxidised form that was found, which may lie further steps beyond the last saddle."], "members": [{"member": "Si(OH)₃–H", "note": "Oxidation in several steps.", "ωB97M-V": 69.1, "PBE0-D3(BJ)": 54.4, "r²SCAN-D4": 29.4, "LC-ωPBE-D3(BJ)": 93.9, "CCSD(T)": 54.6, "ωB97M-V in C-PCM": 62.7}, {"member": "Si(OH)₂F–H", "note": "Oxidation in several steps.", "ωB97M-V": 70.2, "PBE0-D3(BJ)": 56.2, "r²SCAN-D4": 31.8, "LC-ωPBE-D3(BJ)": 89.3, "CCSD(T)": 59.7, "ωB97M-V in C-PCM": 67.9}, {"member": "Si(OH)F₂–H", "note": "Oxidation in several steps. Its record lists a doubt.", "ωB97M-V": 83.0, "PBE0-D3(BJ)": 68.5, "r²SCAN-D4": 65.9, "LC-ωPBE-D3(BJ)": 102.8, "CCSD(T)": 76.0, "ωB97M-V in C-PCM": 84.0}, {"member": "SiF₃–H", "note": "Oxidation in several steps.", "ωB97M-V": 86.6, "PBE0-D3(BJ)": 64.5, "r²SCAN-D4": 28.8, "LC-ωPBE-D3(BJ)": 107.2, "CCSD(T)": 64.8, "ωB97M-V in C-PCM": 88.5}], "agreement": {"margin": 4.0, "all methods": {"on_each_member's_sign": {"agree": 4, "disagree": 0}, "on_each_pair's_order": {"agree": 2, "disagree": 2, "too_close_to_tell": 2}}, "PBE0-D3(BJ) against ωB97M-V": {"on_each_member's_sign": {"agree": 4, "disagree": 0}, "on_each_pair's_order": {"agree": 4, "disagree": 0, "too_close_to_tell": 2}, "mean_difference": -16.3, "mean_absolute_difference_as_percent_of_the_mean_size": 21.1, "mean_absolute_difference_in_changes_between_members_as_percent_of_their_mean_size": 37.5}, "r²SCAN-D4 against ωB97M-V": {"on_each_member's_sign": {"agree": 4, "disagree": 0}, "on_each_pair's_order": {"agree": 2, "disagree": 0, "too_close_to_tell": 4}, "mean_difference": -38.2, "mean_absolute_difference_as_percent_of_the_mean_size": 49.5, "mean_absolute_difference_in_changes_between_members_as_percent_of_their_mean_size": 189.0}, "LC-ωPBE-D3(BJ) against ωB97M-V": {"on_each_member's_sign": {"agree": 4, "disagree": 0}, "on_each_pair's_order": {"agree": 4, "disagree": 0, "too_close_to_tell": 2}, "mean_difference": 21.1, "mean_absolute_difference_as_percent_of_the_mean_size": 27.3, "mean_absolute_difference_in_changes_between_members_as_percent_of_their_mean_size": 27.4}, "CCSD(T) against ωB97M-V": {"on_each_member's_sign": {"agree": 4, "disagree": 0}, "on_each_pair's_order": {"agree": 4, "disagree": 0, "too_close_to_tell": 2}, "mean_difference": -13.4, "mean_absolute_difference_as_percent_of_the_mean_size": 17.4, "mean_absolute_difference_in_changes_between_members_as_percent_of_their_mean_size": 74.1}, "ωB97M-V in C-PCM against ωB97M-V": {"on_each_member's_sign": {"agree": 4, "disagree": 0}, "on_each_pair's_order": {"agree": 4, "disagree": 0, "too_close_to_tell": 2}, "mean_difference": -1.45, "mean_absolute_difference_as_percent_of_the_mean_size": 3.8, "mean_absolute_difference_in_changes_between_members_as_percent_of_their_mean_size": 43.2}}}, {"quantity": "the path's highest free energy above the separate reactants at 25 °C, in kJ/mol", "methods_and_checks": ["Each cluster is a free molecule, whose name gives the bond that breaks after a dash, or as atoms 1 and 2 of its SMILES, and one step's rate isn't a film's etch rate. The functionals' values are def2-TZVPD single points by PySCF 2.15.1, in SMD water unless another continuum is named, on B3LYP-D4's structures, which a learned potential proposed, and with B3LYP-D4's vibrations. Any CCSD(T) is Psi4 1.11's DLPNO, with MP2's correction to the basis limit and ωB97M-V's solvation. The separate reactants are the cluster alone, and the etchant with its waters, each at 1 mol/L but for water, which is pure. Every method's barrier is along the path whose top is the lowest found by ωB97M-V, though it may start from a minimum beside that path, and every method's highest free energy is on that same path, which needn't be the lowest by the other methods. These calculations missed their check against measurements. ωB97M-V's barriers are 13 kJ/mol (17%) off on average for molecules in water, and order 49 of 53 clearly different pairs rightly, but its differences are about as far off as the measured ones are large. Against films' etch rates it's 27 kJ/mol (30%) off for Si, Ge and their compounds, and 44 (54%) too low for metals' oxides. It orders only 24 of 35 clear pairs of films rightly, and wrongly makes nitride faster than silica in dilute HF, and Ge slower than Si in H₂O₂.", "In our oxidations by peroxides, ωB97M-V is on average 14 kJ/mol (about 12% of the barrier) above CCSD(T) at 100 highest saddles whose O–O is over 1.7 Å, by up to 49, but on average level with it at 292 shorter ones. So a barrier with a long O–O is probably too high, and its choice between two mechanisms with unlike O–O lengths is unreliable.", "The products' complex is the lowest oxidised form that was found, which may lie further steps beyond the last saddle."], "members": [{"member": "Si(OH)₃–H", "ωB97M-V": 69.1, "PBE0-D3(BJ)": 52.1, "r²SCAN-D4": 23.8, "LC-ωPBE-D3(BJ)": 93.9, "CCSD(T)": 54.6, "ωB97M-V in C-PCM": 59.3}, {"member": "Si(OH)₂F–H", "ωB97M-V": 57.5, "PBE0-D3(BJ)": 40.6, "r²SCAN-D4": 13.9, "LC-ωPBE-D3(BJ)": 81.6, "CCSD(T)": 49.4, "ωB97M-V in C-PCM": 47.2}, {"member": "Si(OH)F₂–H", "ωB97M-V": 44.9, "PBE0-D3(BJ)": 34.5, "r²SCAN-D4": 28.7, "LC-ωPBE-D3(BJ)": 68.7, "CCSD(T)": 42.8, "ωB97M-V in C-PCM": 39.1}, {"member": "SiF₃–H", "ωB97M-V": 29.8, "PBE0-D3(BJ)": 31.8, "r²SCAN-D4": 27.6, "LC-ωPBE-D3(BJ)": 51.4, "CCSD(T)": 31.2, "ωB97M-V in C-PCM": 34.2}], "agreement": {"margin": 4.0, "all methods": {"on_each_member's_sign": {"agree": 4, "disagree": 0}, "on_each_pair's_order": {"agree": 1, "disagree": 3, "too_close_to_tell": 2}}, "PBE0-D3(BJ) against ωB97M-V": {"on_each_member's_sign": {"agree": 4, "disagree": 0}, "on_each_pair's_order": {"agree": 5, "disagree": 0, "too_close_to_tell": 1}, "mean_difference": -10.6, "mean_absolute_difference_as_percent_of_the_mean_size": 23.0, "mean_absolute_difference_in_changes_between_members_as_percent_of_their_mean_size": 48.7}, "r²SCAN-D4 against ωB97M-V": {"on_each_member's_sign": {"agree": 4, "disagree": 0}, "on_each_pair's_order": {"agree": 1, "disagree": 3, "too_close_to_tell": 2}, "mean_difference": -26.8, "mean_absolute_difference_as_percent_of_the_mean_size": 53.3, "mean_absolute_difference_in_changes_between_members_as_percent_of_their_mean_size": 120.1}, "LC-ωPBE-D3(BJ) against ωB97M-V": {"on_each_member's_sign": {"agree": 4, "disagree": 0}, "on_each_pair's_order": {"agree": 6, "disagree": 0}, "mean_difference": 23.6, "mean_absolute_difference_as_percent_of_the_mean_size": 46.8, "mean_absolute_difference_in_changes_between_members_as_percent_of_their_mean_size": 7.6}, "CCSD(T) against ωB97M-V": {"on_each_member's_sign": {"agree": 4, "disagree": 0}, "on_each_pair's_order": {"agree": 6, "disagree": 0}, "mean_difference": -5.82, "mean_absolute_difference_as_percent_of_the_mean_size": 13.0, "mean_absolute_difference_in_changes_between_members_as_percent_of_their_mean_size": 41.1}, "ωB97M-V in C-PCM against ωB97M-V": {"on_each_member's_sign": {"agree": 4, "disagree": 0}, "on_each_pair's_order": {"agree": 6, "disagree": 0}, "mean_difference": -5.37, "mean_absolute_difference_as_percent_of_the_mean_size": 15.1, "mean_absolute_difference_in_changes_between_members_as_percent_of_their_mean_size": 36.9}}}]}